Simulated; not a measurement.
{"formula": "Ta2Fe6B", "space_group": "I4/mmm", "property": "magnetocrystalline anisotropy and orbital moments", "method": {"name": "r²SCAN with spin–orbit coupling, in the projected form, by second variation, summed by tetrahedra, without the spins' canting", "program": "dft", "known_error": "On 20 ferromagnetic metals in our tests, given their measured structures and orders, it had the measured easy direction for 16 and the anisotropy constant within a factor of two for 10, but another order can reverse its sign. r²SCAN has no unique form for spins that can tilt. On 60 random magnets with small cells, in the DFT code but with smearing, older PAW data and coarser k-meshes, the spin–orbit part in its multicollinear form, which we trust less, differed from the projected form's by a median of 21%, and had the other sign for 6."}, "notes": ["In the calculated order, spins are parallel out to 2.44 Å, and opposed in all of the Fe1–Fe2 pairs at 2.60 Å and in none of the Fe2–Fe2 pairs at 2.76 Å. An element's sites are numbered as they come in the structure. The real crystal's pattern can be another.", "Spin–orbit coupling is added to the collinear state by second variation. In r²SCAN the spin moments within atomic spheres are Fe2 ±1.67, Fe1 ±1.96, B ±0.14 μB.", "The remaining notes are on the crystal's structure and ground state.", "r²SCAN can give a metal moments that are too large, or that the real one lacks, and can choose the wrong order."], "caution": "Some of these results are doubtful; see the notes after them.", "structure": {"cell": {"a": 5.202, "c": 7.91}, "sites": [["Ta", "4d", 0, 0.5, 0.25], ["Fe", "4e", 0, 0, 0.2544], ["Fe", "8h", 0.2653, 0.2653, 0], ["B", "2a", 0, 0, 0]], "relaxed_in": "r²SCAN", "starting_structure": "a guess, made by putting other elements into a known structure and scaling its cell"}, "values": {"anisotropy_constant_MJ_per_m3": -0.91, "anisotropy_energy_meV_per_magnetic_atom": -0.1, "easy_plane_at_right_angles_to": "c", "direction_is_clear_of_the_k_point_error": true, "orbital_moments_μB": {"spins along c": {"Fe2": 0.038, "Fe1": 0.085, "B": 0.003}, "spins along a": {"Fe2": 0.059, "Fe1": 0.05, "B": 0.002}}}, "ground_state": {"method": "r²SCAN", "program": "dft", "energy_above_hull_meV_per_atom": 304, "magnetic_order": "antiferromagnetic"}, "notes_on_the_results": {"notes": ["The spins lie in the plane at right angles to c. Along c they cost 0.102 meV per magnetic atom more, so K = −0.91 MJ/m³, to within about 0.17 from the k-points and how they are summed.", "In meV per magnetic atom, the energy along a less that along c is made of −0.0243 from spin–orbit coupling in second variation with smearing, −0.0386 from removing the smearing and −0.0388 from the dipolar fields between the atoms (without a sample's shape). Half the change in each element's spin–orbit energy is Ta −0.0996, Fe +0.0694, B +0.0000. That splits what two elements cause together equally between them, and would add up to the first part if second order were exact. The shares leave out what removing the smearing adds, so they are at best a rough guide to which element causes the anisotropy.", "Orbital moments are means over a site's atoms, projected on orthogonalised (Löwdin) atomic orbitals, in second variation, and positive where parallel to the atom's spin.", "The elements' parts nearly cancel, so second variation may be far off a self-consistent result.", "The dipolar part is summed over the spin density of the run without spin–orbit coupling. It leaves out each atom's field on itself, taking an atom to be all the points that lie nearest to it. With touching spheres as the atoms, it would be −0.037 meV per magnetic atom, in place of −0.039.", "In its projected form, r²SCAN sees the spin density only along the direction that is being tested, so a tilt of the spins away from that direction has no exchange field. Symmetry lets the spins cant when they lie along some of these directions. The projected form leaves out the energy of that canting, which can exceed the whole anisotropy, and reverse its sign.", "The finest k-mesh has 6,615 points. The directions' energies are summed on it by tetrahedra, which have no smearing but converge more slowly with the k-mesh. The density, the spin and orbital moments and the elements' shares have a Gaussian smearing of 0.1 eV. The PAW data and the cutoff, of 561 eV, are the defaults of the DFT code.", "The anisotropy is for 0 K, and includes the dipolar energy. We haven't tested the orbital moments against measurements. The anisotropy belongs to the distorted crystal, and can be quite different in space group Fm-3m, with which the relaxation began.", "The remaining notes are on the crystal's structure and ground state.", "The crystal's relaxation began in space group Fm-3m with 9 atoms in the primitive cell, and didn't keep that symmetry.", "A non-collinear magnetic order, of which none was calculated, is likely to be lower."]}, "run_times": {"this_property": ["r²SCAN single point (18 atoms, 245 k-points, spin-polarised): 37 s on 8 vCPUs (Intel Xeon).", "NumPy and SciPy, dipolar sum over the spin density: 11 s on 8 vCPUs (Intel Xeon).", "r²SCAN single point with force-theorem magnetic anisotropy, continued from the converged state, 2 runs (18 atoms, 245 k-points, spin-polarised): 8.4 min (1,960-point k-mesh for the non-self-consistent bands) and 17 min (6,615-point k-mesh for the non-self-consistent bands) on 8 vCPUs (Intel Xeon).", "Together these used 3.5 vCPU-hours."]}}